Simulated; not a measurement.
{"material": "amorphous Si₇₄Al₂₁Ti₅ oxynitride with 17% N", "family": "silicate, aluminate and oxynitride glasses", "design": {"Al": 21, "Mg": 0, "Sr": 0, "La": 0, "Y": 0, "Sc": 0, "Ta": 0, "Ti": 5, "nitrogen": 17}, "nominal_atomic_percent": {"Si": 26.94, "Al": 7.65, "Ti": 1.82, "O": 52.78, "N": 10.81}, "method": "One small cell of this glass, which a learned potential quenched from the melt. r²SCAN in the DFT code relaxed the atoms without spin, in a cell whose volume the potential had set, and HSE06 was run on the result. A gap lies between a cell's highest filled and lowest empty levels at Γ, so tail and defect states count. The formation energy is from the elements' crystals and O₂ and N₂ molecules, with no correction. The quench is many orders of magnitude faster than any real melt's, and the glass has no hydrogen or pores, so a deposited film may be denser or lighter. This composition may crystallise, unmix or lose nitrogen when it is really melted.", "check_against_measurements": "None of these values has been checked against measurements.", "atoms_in_the_cell": {"Al": 5, "N": 9, "O": 42, "Si": 22, "Ti": 2}, "shows_crystalline_order": false, "formation_energy_ev_per_atom": -2.552, "r2scan_gap_ev": 2.239, "hse06_gap_ev": 3.314, "relaxation": {"converged": true, "steps": 8, "energy_change_ev": -0.113, "largest_force_left_ev_per_angstrom": 0.06}, "structure_from_the_learned_potential": {"cubic_cell_side_angstrom": 10.296, "positions_angstrom": {"Al": [[5.489, 9.004, 3.11], [9.812, 2.884, 3.723], [8.764, 0.604, 5.264], [9.045, 7.392, 5.202], [7.346, 0.552, 8.026]], "N": [[1.08, 8.574, 8.18], [7.019, 1.922, 1.16], [1.616, 9.518, 0.477], [6.401, 10.165, 9.674], [2.979, 5.388, 1.711], [1.277, 3.563, 3.625], [3.918, 8.747, 9.157], [7.055, 7.166, 9.653], [4.755, 5.914, 0.156]], "O": [[5.428, 5.387, 5.375], [4.876, 7.569, 2.359], [3.847, 1.092, 0.341], [5.598, 5.054, 2.731], [6.528, 3.177, 4.489], [8.868, 4.007, 2.868], [2.293, 3.686, 6.324], [9.522, 7.775, 6.951], [2.417, 9.417, 4.158], [5.575, 8.723, 4.806], [9.63, 6.366, 9.157], [7.228, 7.017, 6.189], [1.316, 1.742, 10.12], [2.095, 1.082, 2.306], [0.408, 5.887, 2.559], [7.339, 2.152, 8.683], [7.54, 4.313, 6.571], [6.455, 9.311, 7.288], [8.152, 9.11, 5.181], [4.468, 0.153, 2.899], [3.896, 3.77, 4.172], [5.733, 5.66, 7.953], [8.436, 6.054, 1.296], [0.195, 10.016, 5.578], [1.065, 4.078, 0.818], [0.637, 3.551, 8.448], [0.164, 9.226, 2.851], [9.341, 0.403, 1.131], [2.901, 4.659, 8.901], [9.183, 2.594, 5.377], [2.833, 1.572, 4.758], [6.917, 4.341, 9.983], [7.316, 1.338, 6.197], [9.065, 0.06, 7.616], [6.868, 9.903, 2.278], [8.771, 1.209, 3.476], [9.462, 8.275, 0.498], [8.471, 6.381, 3.948], [9.187, 2.987, 0.016], [1.131, 5.852, 7.291], [0.47, 7.587, 4.837], [2.081, 6.905, 9.86]], "Si": [[0.445, 3.088, 9.997], [3.076, 5.644, 10.229], [1.789, 4.41, 7.702], [0.878, 9.0, 4.272], [6.726, 8.589, 5.868], [8.033, 0.801, 2.02], [2.284, 8.521, 9.487], [1.496, 4.706, 2.286], [8.618, 6.99, 0.008], [10.214, 9.338, 7.175], [7.594, 2.862, 10.092], [2.288, 0.803, 0.7], [6.165, 5.701, 9.551], [3.009, 0.521, 3.535], [5.392, 4.316, 4.153], [4.597, 6.047, 1.88], [0.041, 9.399, 1.223], [9.093, 5.587, 2.693], [7.58, 2.918, 5.724], [0.304, 7.0, 8.038], [2.513, 3.188, 4.759], [6.491, 5.571, 6.551]], "Ti": [[5.607, 0.649, 0.821], [5.709, 8.587, 9.031]]}}, "structure_relaxed_by_dft": {"cubic_cell_side_angstrom": 10.296, "positions_angstrom": {"Al": [[5.484, 8.988, 3.115], [9.816, 2.899, 3.743], [8.782, 0.595, 5.345], [9.049, 7.384, 5.208], [7.325, 0.554, 8.023]], "N": [[1.09, 8.584, 8.188], [7.035, 1.92, 1.159], [1.62, 9.528, 0.486], [6.392, 10.193, 9.681], [2.962, 5.413, 1.694], [1.284, 3.567, 3.625], [3.926, 8.76, 9.189], [7.06, 7.179, 9.651], [4.746, 5.917, 0.136]], "O": [[5.438, 5.404, 5.358], [4.887, 7.573, 2.323], [3.865, 1.11, 0.357], [5.57, 5.054, 2.721], [6.535, 3.202, 4.488], [8.86, 4.008, 2.89], [2.281, 3.669, 6.323], [9.543, 7.754, 6.962], [2.416, 9.386, 4.119], [5.581, 8.691, 4.81], [9.651, 6.367, 9.18], [7.237, 7.02, 6.202], [1.325, 1.751, 10.133], [2.099, 1.088, 2.308], [0.402, 5.891, 2.576], [7.332, 2.153, 8.681], [7.534, 4.317, 6.577], [6.463, 9.327, 7.273], [8.153, 9.103, 5.181], [4.455, 0.128, 2.89], [3.907, 3.753, 4.187], [5.724, 5.663, 7.95], [8.434, 6.043, 1.302], [0.224, 9.981, 5.561], [1.031, 4.097, 0.821], [0.625, 3.542, 8.439], [0.137, 9.212, 2.852], [9.331, 0.407, 1.133], [2.886, 4.642, 8.901], [9.187, 2.591, 5.406], [2.813, 1.549, 4.756], [6.918, 4.345, 9.972], [7.281, 1.36, 6.193], [9.069, 0.079, 7.498], [6.86, 9.922, 2.286], [8.783, 1.2, 3.503], [9.451, 8.285, 0.509], [8.461, 6.378, 3.956], [9.191, 2.992, 0.005], [1.143, 5.844, 7.289], [0.472, 7.553, 4.816], [2.072, 6.906, 9.823]], "Si": [[0.452, 3.098, 9.996], [3.072, 5.638, 10.209], [1.783, 4.394, 7.701], [0.882, 8.958, 4.255], [6.73, 8.584, 5.864], [8.035, 0.807, 2.041], [2.295, 8.534, 9.504], [1.491, 4.72, 2.276], [8.611, 6.995, 0.015], [10.23, 9.307, 7.155], [7.597, 2.872, 10.091], [2.312, 0.815, 0.703], [6.171, 5.717, 9.546], [3.001, 0.5, 3.526], [5.395, 4.328, 4.145], [4.59, 6.053, 1.86], [0.04, 9.408, 1.225], [9.095, 5.59, 2.699], [7.578, 2.929, 5.721], [0.34, 6.996, 8.073], [2.516, 3.172, 4.756], [6.485, 5.573, 6.55]], "Ti": [[5.604, 0.642, 0.858], [5.7, 8.62, 9.029]]}}, "run_times": ["a learned potential's quench at 7 K/ps in LAMMPS, 4 melts to a run, 4 runs (398 to 401 atoms): 4,275 to 4,811 s each on 4 vCPUs (AMD EPYC).", "a learned potential's quench of 6 small cells in LAMMPS (77 atoms): 258 s on 4 vCPUs (AMD EPYC).", "r²SCAN relaxation, 6 runs (77 to 82 atoms): 24 to 71 s each on 16 vCPUs (AMD EPYC, Intel Xeon).", "r²SCAN single point, 6 runs (77 to 82 atoms): 5 to 9 s each on 16 vCPUs (AMD EPYC, Intel Xeon).", "HSE06 single point, 6 runs (77 to 82 atoms): 17 to 28 s each on 16 vCPUs (AMD EPYC, Intel Xeon)."]}